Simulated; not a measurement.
{"material": "R-3 BaSnF₆(10-10) on F-43m BeSe(100)", "family": "junctions of semiconductors and insulators", "design": {"substrate": "BeSe", "film": "BaSnF6", "fit": 1}, "method": "One abrupt interface between two stoichiometric slabs in vacuum, at 0 K, with the film strained to the substrate. Indices are on the axes of each space group's standard setting. Each crystal was relaxed beforehand in r²SCAN+rVV10 in VASP. The learned potential PET-MAD ranked its faces and endings, and with D3 chose the arrangement, and but for magnetic metals and some other magnets set the film's thinning and inner displacements and each slab's far face, which DFT holds as they are. r²SCAN+rVV10 in our DFT code (PAW, 480 eV, dipole correction) relaxed up to 6 Å on each side of the interface, and the same atoms of each slab alone, for up to three pairs of endings. The values are those of the pair with the highest work of separation less the cost of its two cuts, which is the potential's less what the bare slabs gain in DFT. Band edges are those of the unstrained bulk crystals in HSE06, plus any spin–orbit shift from r²SCAN in VASP, lined up by the atoms' potentials in each slab's middle, and followed to the interface along any field there.", "check_against_measurements": {"summary": "The valence offsets were compared with published measurements on 103 pairs, whatever face was measured, and the conduction offsets on 40, many of them derived from measured gaps. They were 0.91 and 0.93 eV off (root mean square). Half of the valence offsets were within 0.38 eV, but 19 missed by over 1 eV, and the worst by 3.9 eV. Sorted afterwards, those with a face that is said to be made neutral by a partly filled plane, or with a warning of a field, did no better than predicting no change, and those with a gap of over 6 eV were about 1.2 eV off. The work and the dipole are unchecked. About a fifth of the library was added after this comparison: most of its magnets, ordered alloys and semimetals, every crystal of over 24 atoms, and those with Pr, Nd or a noble gas.", "properties": {"valence offset": {"bar": "missed, with a mean error in a change of 0.92 eV, against a bar of 0.35 and 1.76 for predicting no change", "least_change_taken_as_resolved": "0.95 eV"}, "conduction offset": {"bar": "missed, with a mean error in a change of 0.70 eV, against a bar of 0.35 and 1.42 for predicting no change", "least_change_taken_as_resolved": "0.95 eV"}}}, "known_limit": "Our DFT code often warns that a k-mesh, which is shifted off Γ, lacks the crystal's symmetry. For 107 bulk crystals with that warning, the HSE06 gaps were within 0.1 eV of VASP's. Its effect on the slabs is untested.", "warnings": ["Nothing tests how far the two crystals would react in time, or whether this interface could be grown. Other faces, endings or oxygen contents can give very different values."], "caution": "Some of these results are doubtful; see the notes after them.", "substrate": {"formula": "BeSe", "space_group": "F-43m", "lattice_lengths_A": [5.156, 5.156, 5.156], "face": "(100)", "cells_in_the_ending": 2, "outer_planes_before_relaxing": "Be, Se₂ at 1.3 Å, Be₂ at 2.6 Å", "on_the_relaxed_bare_face": "each element's outermost atom lies at a depth of 0.0 Å for Be and 0.1 Å for Se", "hse06_gap_eV": 3.34, "r2scan_rvv10_gap_without_spin_orbit_coupling_eV": 3.06, "spin_orbit_coupling_included": true, "bare_ionisation_energy_eV": 6.08, "bare_electron_affinity_eV": 2.74}, "film": {"formula": "BaSnF6", "space_group": "R-3", "lattice_lengths_A": [7.32, 7.32, 7.318], "face": "(10-10)", "cells_in_the_ending": 1, "outer_planes_before_relaxing": "F, F at 0.4 Å, F at 1.1 Å, BaSn at 1.5 Å (the cut goes through a plane of F₂, and leaves it partly filled, with F)", "on_the_relaxed_bare_face": "each element's outermost atom lies at a depth of 0.0 Å for F, 1.4 Å for Sn and 1.6 Å for Ba", "note": "The lattice lengths are the unstrained crystal's, and the bare levels the strained film's.", "hse06_gap_eV": 7.75, "r2scan_rvv10_gap_without_spin_orbit_coupling_eV": 6.27, "spin_orbit_coupling_included": true, "bare_ionisation_energy_eV": 11.18, "bare_electron_affinity_eV": 3.43}, "fit": "1 cell of BaSnF₆(10-10) on 4 of BeSe(100), with [0001] along [01-1], in 53.2 Å² and 128 atoms; the film is strained by −0.4% and −0.4% in the plane and +0.5% along its normal", "values": {"valence_offset_eV": -5.83, "conduction_offset_eV": -1.41, "work_of_separation_J_per_m2": 0.77, "shortest_distance_across_A": 1.47, "interface_dipole_eV": -0.72, "alignment": "staggered (type II), with the lower conduction edge in BaSnF₆ and the higher valence edge in BeSe"}, "standard_errors": {"work_of_separation_J_per_m2": 0.05, "valence_offset_eV": 0.82, "conduction_offset_eV": 0.82, "interface_dipole_eV": 0.04, "shortest_distance_across_A": 0.08}, "definitions": {"valence_offset_eV": "The film's valence edge less the substrate's.", "conduction_offset_eV": "The film's conduction edge less the substrate's.", "work_of_separation_J_per_m2": "The energy to part the interface into two relaxed slabs, with the film still strained.", "shortest_distance_across_A": "The shortest distance between an atom of the substrate and one of the film.", "interface_dipole_eV": "How far joining raises the film's levels against the substrate's, from where a common vacuum level puts them.", "standard_errors": "Rough allowances for tied endings, a field in a slab, charge in r²SCAN's bands or a semimetal's gap on the k-mesh. They aren't statistical, and leave out the method's own error."}, "search": ["the learned potential PET-MAD, with D3's dispersion, relaxed 32 placings of 2 pairs of endings, and has a work of separation of 0.96 J/m² for this one", "BeSe(100) is made neutral by a partly filled outer plane, and ends, before relaxing and in 2 cells of its face, in Be, Se₂ at 1.3 Å, Be₂ at 2.6 Å", "BaSnF₆ ends, before relaxing and in one cell of its face, in F, F at 0.4 Å, F at 1.1 Å, BaSn at 1.5 Å (the cut goes through a plane of F₂, and leaves it partly filled, with F)"], "other_endings": ["in the same DFT with BeSe ending in Se, Be₂ at 1.3 Å, Se₂ at 2.6 Å, which ranks 0.02 J/m² behind: valence offset −4.18 eV, conduction offset +0.23 eV, dipole −0.63 eV and work of separation 0.86 J/m², with a bare ionisation energy of 7.63 eV for BeSe and F–Be nearest across (its joined cell's furthest atom, of F, moved 3.12 Å; less sure, for a rearranged joined cell and the start of a reaction or of mixing)", "another pair of endings ties with the first, in this ranking or in the potential's alone, so its values could have come first"], "bonding": "shortest distance across 1.47 Å (F–Be, the film's atom first); contacts within 1.17 times their covalent radii and 0.7 Å of both atoms' shortest: F–Be 3.8 per nm² at 1.47–1.51 Å, Sn–Se 1.9 per nm² at 2.62 Å, Ba–Se 1.9 per nm² at 3.31 Å", "structure": {"cell_A": [[0.0, 7.291, 0.0], [-7.291, 0.0, 0.0], [0.0, 0.0, 50.4]], "symbols": "Be Se Se Be Be Se Se Be Be Se Se Be Be Se Se Be Be Se Se Be Be Se Se Be Be Se Se Be Be Se Se Be Be Se Se Be Be Se Se Be Be Se Se Be Be Se Se Be Be Se Se Be Be Se Se Be F F F Ba Sn F F F F F F Ba Sn F F F F F F Ba Sn F F F F F F Ba Sn F F F F F F Ba Sn F F F F F F Ba Sn F F F F F F Ba Sn F F F F F F Ba Sn F F F F F F Ba Sn F F F", "substrate_atoms": 56, "positions_from_the_learned_potential_A": [[-1.81, 5.47, 6.54], [-1.82, 3.48, 6.62], [-5.47, 3.81, 6.62], [-3.64, 3.65, 7.95], [-7.29, 3.64, 7.96], [-0.01, 5.47, 9.26], [-7.28, 1.82, 9.26], [-1.82, 5.47, 10.55], [-1.82, 1.82, 10.54], [-1.82, 3.65, 11.82], [-5.47, 3.65, 11.82], [-3.65, 3.65, 13.11], [-7.29, 3.65, 13.11], [-7.29, 5.47, 14.4], [-7.29, 1.82, 14.4], [-1.82, 5.47, 15.69], [-1.82, 1.82, 15.69], [-1.82, 3.65, 16.98], [-5.47, 3.65, 16.98], [-3.65, 3.64, 18.28], [-7.29, 3.66, 18.27], [-0.01, 5.48, 19.55], [-0.0, 1.82, 19.51], [-1.86, 5.49, 20.9], [-1.77, 1.86, 20.88], [-1.95, 3.67, 22.14], [-5.4, 3.59, 22.11], [-0.04, 4.15, 22.82], [-5.46, 1.82, 6.54], [-5.47, 7.12, 6.62], [-1.82, 0.17, 6.62], [-7.29, 0.0, 7.95], [-3.64, 7.29, 7.96], [-3.65, 1.82, 9.26], [-3.64, 5.47, 9.26], [-5.47, 1.82, 10.55], [-5.47, 5.47, 10.54], [-5.47, 7.29, 11.82], [-1.82, 7.29, 11.82], [-7.29, 7.29, 13.11], [-3.65, 0.0, 13.11], [-3.65, 1.82, 14.4], [-3.65, 5.47, 14.4], [-5.47, 1.82, 15.69], [-5.47, 5.47, 15.69], [-5.47, 7.29, 16.98], [-1.82, 7.29, 16.98], [-7.29, 7.29, 18.27], [-3.65, 0.01, 18.27], [-3.64, 1.81, 19.56], [-3.65, 5.49, 19.54], [-5.51, 1.87, 20.8], [-5.46, 5.32, 20.8], [-5.4, 7.21, 22.11], [-1.62, 0.05, 22.15], [-3.47, 0.56, 22.9], [-5.19, 6.28, 43.86], [-6.55, 3.58, 43.5], [-4.07, 3.64, 42.78], [-5.44, 1.32, 42.27], [-5.54, 4.92, 42.48], [-7.03, 6.17, 42.0], [-1.46, 3.86, 41.67], [-2.89, 1.27, 41.44], [-4.36, 6.11, 41.37], [-5.94, 3.79, 40.88], [-0.36, 1.32, 40.78], [-1.83, 6.13, 40.22], [-1.85, 2.53, 40.3], [-3.38, 3.69, 39.82], [-5.07, 1.3, 39.6], [-6.57, 6.18, 39.22], [-0.79, 3.69, 39.09], [-2.23, 1.26, 38.83], [-3.99, 6.15, 38.51], [-5.51, 3.74, 38.14], [-5.48, 0.09, 38.09], [-6.98, 1.31, 37.71], [-1.42, 6.17, 37.47], [-2.92, 3.71, 37.09], [-4.39, 1.31, 36.99], [-5.9, 6.15, 36.6], [-0.33, 3.71, 36.36], [-1.83, 1.3, 35.98], [-1.83, 4.94, 35.98], [-3.33, 6.17, 35.59], [-5.06, 3.74, 35.35], [-6.56, 1.28, 34.96], [-0.75, 6.17, 34.86], [-2.25, 3.71, 34.48], [-3.98, 1.28, 34.24], [-5.48, 6.16, 33.85], [-5.48, 2.51, 33.85], [-6.98, 3.74, 33.46], [-1.42, 1.31, 33.22], [-2.92, 6.14, 32.84], [-4.39, 3.74, 32.74], [-5.9, 1.28, 32.36], [-0.33, 6.14, 32.12], [-1.83, 3.73, 31.73], [-1.83, 0.08, 31.73], [-3.33, 1.31, 31.34], [-5.06, 6.17, 31.1], [-6.56, 3.71, 30.72], [-0.75, 1.31, 30.62], [-2.25, 6.15, 30.23], [-3.96, 3.71, 29.97], [-5.48, 1.28, 29.68], [-5.46, 4.93, 29.64], [-6.95, 6.13, 29.13], [-1.45, 3.75, 28.91], [-2.97, 1.33, 28.51], [-4.42, 6.08, 28.4], [-5.86, 3.67, 28.15], [-0.25, 1.32, 27.93], [-1.85, 6.18, 27.53], [-1.77, 2.48, 27.43], [-3.23, 3.73, 26.9], [-5.15, 1.14, 26.32], [-6.94, 6.46, 25.98], [-0.7, 3.75, 26.35], [-2.08, 1.16, 26.03], [-4.37, 6.05, 25.07], [-5.48, 3.7, 25.56], [-5.78, 0.15, 24.71], [-6.91, 1.74, 24.47], [-3.91, 1.35, 24.07], [-7.14, 5.07, 23.93]], "relaxed_positions_A": [[-1.81, 5.47, 6.54], [-1.82, 3.48, 6.62], [-5.47, 3.81, 6.62], [-3.64, 3.65, 7.95], [-7.29, 3.64, 7.96], [-0.01, 5.47, 9.26], [-7.28, 1.82, 9.26], [-1.82, 5.47, 10.55], [-1.82, 1.82, 10.54], [-1.82, 3.65, 11.82], [-5.47, 3.65, 11.82], [-3.65, 3.65, 13.11], [-7.29, 3.65, 13.11], [-7.29, 5.47, 14.4], [-7.29, 1.82, 14.4], [-1.82, 5.47, 15.69], [-1.82, 1.82, 15.69], [-1.82, 3.65, 16.98], [-5.47, 3.65, 16.98], [-3.65, 3.64, 18.28], [-7.29, 3.66, 18.27], [-0.02, 5.47, 19.57], [-0.02, 1.82, 19.53], [-1.87, 5.49, 20.93], [-1.78, 1.86, 20.9], [-2.0, 3.66, 22.19], [-5.44, 3.58, 22.1], [-0.09, 4.11, 22.86], [-5.46, 1.82, 6.54], [-5.47, 7.12, 6.62], [-1.82, 0.17, 6.62], [-7.29, 0.0, 7.95], [-3.64, 7.29, 7.96], [-3.65, 1.82, 9.26], [-3.64, 5.47, 9.26], [-5.47, 1.82, 10.55], [-5.47, 5.47, 10.54], [-5.47, 7.29, 11.82], [-1.82, 7.29, 11.82], [-7.29, 7.29, 13.11], [-3.65, 0.0, 13.11], [-3.65, 1.82, 14.4], [-3.65, 5.47, 14.4], [-5.47, 1.82, 15.69], [-5.47, 5.47, 15.69], [-5.47, 7.29, 16.98], [-1.82, 7.29, 16.98], [-7.29, 7.28, 18.27], [-3.65, 0.0, 18.26], [-3.64, 1.8, 19.57], [-3.65, 5.49, 19.56], [-5.52, 1.88, 20.79], [-5.47, 5.31, 20.8], [-5.37, 7.21, 22.17], [-1.59, 0.03, 22.2], [-3.43, 0.63, 22.9], [-5.07, 6.25, 43.69], [-6.43, 3.55, 43.34], [-3.95, 3.61, 42.61], [-5.33, 1.29, 42.1], [-5.42, 4.89, 42.31], [-6.91, 6.14, 41.84], [-1.34, 3.83, 41.5], [-2.78, 1.24, 41.28], [-4.24, 6.08, 41.2], [-5.82, 3.76, 40.71], [-0.24, 1.29, 40.61], [-1.72, 6.1, 40.06], [-1.74, 2.5, 40.14], [-3.26, 3.66, 39.65], [-4.96, 1.27, 39.43], [-6.45, 6.15, 39.05], [-0.67, 3.66, 38.93], [-2.11, 1.23, 38.67], [-3.88, 6.12, 38.34], [-5.39, 3.71, 37.98], [-5.37, 0.06, 37.92], [-6.86, 1.28, 37.54], [-1.3, 6.14, 37.3], [-2.8, 3.68, 36.92], [-4.28, 1.28, 36.82], [-5.78, 6.11, 36.44], [-0.22, 3.68, 36.2], [-1.72, 1.27, 35.81], [-1.72, 4.91, 35.81], [-3.22, 6.14, 35.42], [-4.95, 3.71, 35.18], [-6.45, 1.25, 34.8], [-0.63, 6.14, 34.7], [-2.13, 3.68, 34.31], [-3.86, 1.25, 34.07], [-5.36, 6.13, 33.69], [-5.36, 2.48, 33.69], [-6.86, 3.71, 33.3], [-1.3, 1.28, 33.06], [-2.8, 6.11, 32.67], [-4.28, 3.71, 32.57], [-5.78, 1.25, 32.19], [-0.22, 6.11, 31.95], [-1.72, 3.7, 31.56], [-1.72, 0.05, 31.56], [-3.22, 1.28, 31.17], [-4.95, 6.14, 30.93], [-6.45, 3.68, 30.55], [-0.63, 1.28, 30.45], [-2.13, 6.11, 30.07], [-3.85, 3.69, 29.85], [-5.34, 1.24, 29.4], [-5.36, 4.9, 29.47], [-6.85, 6.1, 28.99], [-1.32, 3.71, 28.83], [-2.82, 1.32, 28.41], [-4.3, 6.07, 28.27], [-5.73, 3.63, 28.0], [-0.16, 1.29, 27.8], [-1.75, 6.17, 27.28], [-1.64, 2.49, 27.32], [-3.11, 3.75, 26.84], [-5.01, 1.22, 26.39], [-6.7, 6.44, 26.01], [-0.56, 3.79, 26.31], [-1.98, 1.19, 25.91], [-4.15, 6.19, 25.16], [-5.29, 3.79, 25.4], [-5.62, 0.23, 24.75], [-6.81, 1.8, 24.6], [-3.87, 1.44, 24.09], [-7.16, 5.02, 23.98]], "largest_force_eV_per_A": 0.038}, "notes_on_the_results": {"warnings": ["BeSe's bare levels, and so the dipole, are those of its partly filled plane, and may be far from a real surface's. So may the line-up, where the crystals hardly bond.", "BaSnF₆'s bare levels, and so the dipole, are those of its partly filled plane, and may be far from a real surface's. So may the line-up, where the crystals hardly bond.", "The joined cell has rearranged, moving an atom of F in BaSnF₆ by 1.8 Å, and another search could end elsewhere.", "The crystals have begun to react or mix, and the values include that. These atoms have lost at least half of their shortest bonds to their own crystal, and are bonded to the other: 1 F of BaSnF₆ (from Sn to Be)."]}, "run_times": ["structure search with the learned potential PET-MAD and D3 (128 atoms): 389 s on 16 vCPUs (AMD EPYC).", "r²SCAN+rVV10 potentials and edges of a bulk crystal in our DFT code, 2 runs (2 to 8 atoms): 5 to 6 s each on 16 vCPUs (AMD EPYC, Intel Xeon).", "HSE06 band edges of a bulk crystal in our DFT code, 2 runs (2 to 8 atoms): 8 to 9 s each on 16 vCPUs (AMD EPYC).", "r²SCAN+rVV10 relaxation of a slab in our DFT code, 5 runs (56 to 128 atoms): 24 to 479 s each on 16 vCPUs (AMD EPYC, Intel Xeon).", "r²SCAN+rVV10 single point of a slab in our DFT code, 5 runs (56 to 128 atoms): 32 to 192 s each on 16 vCPUs (AMD EPYC)."]}